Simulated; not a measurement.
{"material": "R-3c Ba₃W₂O₉(01-12) on R-3m CdCN₂(01-12)", "family": "junctions of semiconductors and insulators", "design": {"substrate": "CdCN2", "film": "Ba3W2O9", "fit": 1}, "method": "One abrupt interface between two stoichiometric slabs in vacuum, at 0 K, with the film strained to the substrate. Indices are on the axes of each space group's standard setting. Each crystal was relaxed beforehand in r²SCAN+rVV10 in VASP. The learned potential PET-MAD ranked its faces and endings, and with D3 chose the arrangement, and but for magnetic metals and some other magnets set the film's thinning and inner displacements and each slab's far face, which DFT holds as they are. r²SCAN+rVV10 in our DFT code (PAW, 480 eV, dipole correction) relaxed up to 6 Å on each side of the interface, and the same atoms of each slab alone, for up to three pairs of endings. The values are those of the pair with the highest work of separation less the cost of its two cuts, which is the potential's less what the bare slabs gain in DFT. Band edges are those of the unstrained bulk crystals in HSE06, plus any spin–orbit shift from r²SCAN in VASP, lined up by the atoms' potentials in each slab's middle, and followed to the interface along any field there.", "check_against_measurements": {"summary": "The valence offsets were compared with published measurements on 103 pairs, whatever face was measured, and the conduction offsets on 40, many of them derived from measured gaps. They were 0.91 and 0.93 eV off (root mean square). Half of the valence offsets were within 0.38 eV, but 19 missed by over 1 eV, and the worst by 3.9 eV. Sorted afterwards, those with a face that is said to be made neutral by a partly filled plane, or with a warning of a field, did no better than predicting no change, and those with a gap of over 6 eV were about 1.2 eV off. The work and the dipole are unchecked. About a fifth of the library was added after this comparison: most of its magnets, ordered alloys and semimetals, every crystal of over 24 atoms, and those with Pr, Nd or a noble gas.", "properties": {"valence offset": {"bar": "missed, with a mean error in a change of 0.92 eV, against a bar of 0.35 and 1.76 for predicting no change", "least_change_taken_as_resolved": "0.95 eV"}, "conduction offset": {"bar": "missed, with a mean error in a change of 0.70 eV, against a bar of 0.35 and 1.42 for predicting no change", "least_change_taken_as_resolved": "0.95 eV"}}}, "known_limit": "Our DFT code often warns that a k-mesh, which is shifted off Γ, lacks the crystal's symmetry. For 107 bulk crystals with that warning, the HSE06 gaps were within 0.1 eV of VASP's. Its effect on the slabs is untested.", "warnings": ["Only those faces of Ba₃W₂O₉ that have small cells were tried, so it may have one of lower energy.", "Nothing tests how far the two crystals would react in time, or whether this interface could be grown. Other faces, endings or oxygen contents can give very different values."], "caution": "Some of these results are doubtful; see the notes after them.", "substrate": {"formula": "CdCN2", "space_group": "R-3m", "lattice_lengths_A": [3.533, 3.533, 14.586], "face": "(01-12)", "cells_in_the_ending": 1, "outer_planes_before_relaxing": "N, CdC at 0.5 Å, N at 1.0 Å, N at 2.8 Å", "on_the_relaxed_bare_face": "each element's outermost atom lies at a depth of 0.0 Å for N, 0.3 Å for C and 0.4 Å for Cd", "hse06_gap_eV": 3.6, "r2scan_rvv10_gap_without_spin_orbit_coupling_eV": 2.73, "spin_orbit_coupling_included": true, "bare_ionisation_energy_eV": 5.71, "bare_electron_affinity_eV": 2.11}, "film": {"formula": "Ba3W2O9", "space_group": "R-3c", "lattice_lengths_A": [10.1, 10.1, 13.839], "face": "(01-12)", "cells_in_the_ending": 1, "outer_planes_before_relaxing": "O₂, Ba₂O₂ at 0.9 Å, W₂O₂ at 1.6 Å, O₂ at 1.8 Å (the cut goes through a plane of O₄, and leaves it partly filled, with O₂)", "on_the_relaxed_bare_face": "each element's outermost atom lies at a depth of 0.0 Å for O, 1.0 Å for Ba and 1.3 Å for W", "note": "The lattice lengths are the unstrained crystal's, and the bare levels the strained film's.", "hse06_gap_eV": 4.92, "r2scan_rvv10_gap_without_spin_orbit_coupling_eV": 3.89, "spin_orbit_coupling_included": true, "bare_ionisation_energy_eV": 7.34, "bare_electron_affinity_eV": 2.42}, "fit": "1 cell of Ba₃W₂O₉(01-12) on 4 of CdCN₂(01-12), with [01-1-1] along [2-1-10], in 74.5 Å² and 224 atoms; the film is strained by +4.4% and −5.0% in the plane and +1.1% along its normal", "values": {"valence_offset_eV": -1.93, "conduction_offset_eV": -0.61, "work_of_separation_J_per_m2": 0.51, "shortest_distance_across_A": 2.26, "interface_dipole_eV": -0.3, "alignment": "staggered (type II), with the lower conduction edge in Ba₃W₂O₉ and the higher valence edge in CdCN₂"}, "standard_errors": {}, "definitions": {"valence_offset_eV": "The film's valence edge less the substrate's.", "conduction_offset_eV": "The film's conduction edge less the substrate's.", "work_of_separation_J_per_m2": "The energy to part the interface into two relaxed slabs, with the film still strained.", "shortest_distance_across_A": "The shortest distance between an atom of the substrate and one of the film.", "interface_dipole_eV": "How far joining raises the film's levels against the substrate's, from where a common vacuum level puts them."}, "search": ["the learned potential PET-MAD, with D3's dispersion, relaxed 32 placings, and has a work of separation of 0.50 J/m² for this one", "CdCN₂ ends, before relaxing and in one cell of its face, in N, CdC at 0.5 Å, N at 1.0 Å, N at 2.8 Å", "Ba₃W₂O₉ ends, before relaxing and in one cell of its face, in O₂, Ba₂O₂ at 0.9 Å, W₂O₂ at 1.6 Å, O₂ at 1.8 Å (the cut goes through a plane of O₄, and leaves it partly filled, with O₂)"], "other_endings": [], "bonding": "shortest distance across 2.26 Å (O–Cd, the film's atom first); contacts within 1.17 times their covalent radii and 0.7 Å of both atoms' shortest: O–Cd 2.7 per nm² at 2.26–2.41 Å, Ba–N 2.7 per nm² at 2.84–3.00 Å, Ba–C 1.3 per nm² at 3.20 Å", "structure": {"cell_A": [[7.066, 0.0, 0.0], [0.0, 10.545, 0.0], [0.0, 0.0, 56.0]], "symbols": "N Cd C N N Cd C N N Cd C N N Cd C N N Cd C N N Cd C N N Cd C N N Cd C N N Cd C N N Cd C N N Cd C N N Cd C N N Cd C N N Cd C N N Cd C N N Cd C N N Cd C N N Cd C N N Cd C N N Cd C N N Cd C N N Cd C N N Cd C N N Cd C N N Cd C N N Cd C N N Cd C N N Cd C N O O Ba Ba O O W W O O O O Ba Ba O O O O O O W W O O Ba Ba O O O O Ba Ba O O W W O O O O Ba Ba O O O O O O W W O O Ba Ba O O O O Ba Ba O O W W O O O O Ba Ba O O O O O O W W O O Ba Ba O O O O Ba Ba O O W W O O O O Ba Ba O O O O O O W W O O Ba Ba O O", "substrate_atoms": 112, "positions_from_the_learned_potential_A": [[1.77, 1.88, 7.33], [0.0, 3.27, 7.73], [1.77, 0.7, 7.64], [1.77, 4.78, 7.98], [3.53, 3.13, 10.08], [1.77, 4.62, 10.42], [7.07, 1.98, 10.49], [0.0, 0.82, 10.89], [1.77, 4.31, 12.78], [0.0, 0.54, 13.25], [1.77, 3.17, 13.25], [1.77, 2.04, 13.73], [3.53, 0.22, 15.6], [1.77, 1.72, 16.07], [0.0, 4.36, 16.07], [0.0, 3.22, 16.55], [1.77, 1.4, 18.42], [0.0, 2.91, 18.89], [1.77, 0.27, 18.89], [1.77, 4.41, 19.37], [3.53, 2.6, 21.24], [1.76, 4.11, 21.71], [0.0, 1.47, 21.64], [0.0, 0.32, 22.04], [1.83, 3.89, 24.08], [0.02, 0.13, 24.34], [1.75, 2.73, 24.48], [1.68, 1.6, 24.94], [1.77, 7.15, 7.33], [0.0, 8.54, 7.73], [1.77, 5.98, 7.64], [1.77, 10.06, 7.98], [3.53, 8.4, 10.08], [1.77, 9.89, 10.42], [7.07, 7.25, 10.49], [0.0, 6.09, 10.89], [1.77, 9.58, 12.78], [0.0, 5.81, 13.25], [1.77, 8.45, 13.25], [1.77, 7.31, 13.73], [3.53, 5.49, 15.6], [1.77, 6.99, 16.07], [0.0, 9.63, 16.07], [0.0, 8.5, 16.55], [1.77, 6.68, 18.42], [0.0, 8.18, 18.89], [1.77, 5.54, 18.89], [1.77, 9.68, 19.37], [3.54, 7.92, 21.24], [1.77, 9.35, 21.74], [7.06, 6.72, 21.71], [7.06, 5.58, 22.14], [1.74, 9.15, 24.14], [7.06, 5.33, 24.61], [1.75, 7.96, 24.49], [1.77, 6.78, 24.8], [5.3, 1.88, 7.33], [3.54, 3.27, 7.73], [5.3, 0.7, 7.64], [5.3, 4.78, 7.98], [7.06, 3.13, 10.08], [5.3, 4.62, 10.42], [3.53, 1.98, 10.49], [3.53, 0.82, 10.89], [5.3, 4.31, 12.78], [3.53, 0.54, 13.25], [5.3, 3.17, 13.25], [5.3, 2.04, 13.73], [7.07, 0.22, 15.6], [5.3, 1.72, 16.07], [3.53, 4.36, 16.07], [3.53, 3.22, 16.55], [5.3, 1.4, 18.42], [3.53, 2.91, 18.89], [5.3, 0.27, 18.89], [5.3, 4.41, 19.37], [0.0, 2.62, 21.23], [5.31, 4.09, 21.72], [3.53, 1.46, 21.71], [3.53, 0.33, 22.18], [5.23, 3.85, 24.08], [3.51, 0.09, 24.54], [5.3, 2.71, 24.54], [5.36, 1.57, 24.99], [5.3, 7.15, 7.33], [3.54, 8.54, 7.73], [5.3, 5.98, 7.64], [5.3, 10.06, 7.98], [7.06, 8.4, 10.08], [5.3, 9.89, 10.42], [3.53, 7.25, 10.49], [3.53, 6.09, 10.89], [5.3, 9.58, 12.78], [3.53, 5.81, 13.25], [5.3, 8.45, 13.25], [5.3, 7.31, 13.73], [7.07, 5.49, 15.6], [5.3, 6.99, 16.07], [3.53, 9.63, 16.07], [3.53, 8.5, 16.55], [5.3, 6.68, 18.42], [3.53, 8.18, 18.89], [5.3, 5.54, 18.89], [5.3, 9.68, 19.37], [7.06, 7.87, 21.27], [5.29, 9.37, 21.74], [3.54, 6.75, 21.62], [3.54, 5.59, 22.0], [5.33, 9.2, 24.17], [3.55, 5.48, 24.33], [5.34, 8.0, 24.45], [5.32, 6.81, 24.7], [1.88, 8.75, 48.67], [5.41, 5.61, 48.67], [3.0, 6.32, 47.63], [6.53, 8.03, 47.63], [3.11, 0.84, 47.89], [6.65, 2.98, 47.89], [2.5, 9.8, 47.35], [6.04, 4.56, 47.35], [4.11, 8.92, 47.09], [0.58, 5.45, 47.09], [0.67, 10.45, 46.86], [4.2, 3.91, 46.86], [1.66, 2.62, 46.09], [5.19, 1.19, 46.09], [1.7, 8.26, 45.99], [5.23, 6.1, 45.98], [6.25, 3.84, 45.36], [2.72, 10.51, 45.36], [2.8, 5.38, 45.09], [6.33, 8.97, 45.09], [4.41, 4.57, 44.86], [0.88, 9.79, 44.86], [3.93, 2.89, 44.33], [0.4, 0.92, 44.32], [3.92, 8.11, 44.29], [0.39, 6.24, 44.29], [5.04, 5.32, 43.36], [1.51, 9.04, 43.36], [1.32, 3.73, 43.14], [4.85, 0.08, 43.13], [2.44, 0.99, 42.24], [5.97, 2.81, 42.24], [2.45, 6.18, 42.25], [5.99, 8.17, 42.26], [1.97, 4.53, 41.66], [5.5, 9.82, 41.66], [3.55, 3.7, 41.39], [0.02, 0.11, 41.39], [0.1, 5.26, 41.24], [3.63, 9.08, 41.25], [1.11, 7.96, 40.48], [4.64, 6.38, 40.48], [1.11, 3.04, 40.48], [4.64, 0.77, 40.47], [5.66, 9.08, 39.71], [2.12, 5.27, 39.71], [2.2, 0.11, 39.56], [5.74, 3.7, 39.56], [3.79, 9.82, 39.29], [0.25, 4.53, 39.29], [3.3, 8.17, 38.7], [6.84, 6.18, 38.7], [3.32, 2.81, 38.71], [6.85, 1.0, 38.71], [4.44, 0.08, 37.82], [0.9, 3.72, 37.82], [0.77, 9.0, 37.65], [4.31, 5.35, 37.65], [1.89, 6.27, 36.76], [5.43, 8.08, 36.76], [1.9, 0.91, 36.77], [5.44, 2.9, 36.77], [1.42, 9.8, 36.17], [4.96, 4.54, 36.17], [3.01, 8.97, 35.9], [6.54, 5.38, 35.91], [6.62, 10.54, 35.76], [3.08, 3.81, 35.76], [0.57, 2.69, 34.99], [4.1, 1.11, 34.99], [0.57, 8.31, 34.99], [4.1, 6.04, 34.99], [5.11, 3.81, 34.22], [1.58, 10.54, 34.22], [1.66, 5.38, 34.07], [5.19, 8.97, 34.07], [3.24, 4.54, 33.81], [6.77, 9.8, 33.81], [2.76, 2.9, 33.21], [6.29, 0.91, 33.21], [2.77, 8.08, 33.23], [6.3, 6.27, 33.23], [3.88, 5.37, 32.33], [0.35, 8.97, 32.34], [0.18, 3.66, 32.01], [3.7, 0.1, 32.11], [1.3, 1.01, 31.22], [4.82, 2.86, 31.17], [1.27, 6.17, 31.22], [4.81, 8.2, 31.2], [0.81, 4.53, 30.56], [4.36, 9.87, 30.63], [2.42, 3.72, 30.3], [5.96, 0.14, 30.4], [6.0, 5.22, 30.13], [2.48, 9.14, 30.15], [7.06, 7.92, 29.47], [3.53, 6.48, 29.46], [7.06, 3.05, 29.29], [3.52, 0.82, 29.47], [4.55, 9.15, 28.68], [1.0, 5.31, 28.66], [1.11, 0.16, 28.35], [4.67, 3.67, 28.2], [2.69, 9.78, 28.19], [6.23, 4.64, 28.1], [2.11, 8.19, 27.68], [5.6, 6.26, 27.72], [2.19, 2.78, 27.7], [5.73, 1.05, 27.8], [3.39, 0.16, 26.79], [6.99, 3.98, 26.6]], "relaxed_positions_A": [[1.77, 1.88, 7.33], [0.0, 3.27, 7.73], [1.77, 0.7, 7.64], [1.77, 4.78, 7.98], [3.53, 3.13, 10.08], [1.77, 4.62, 10.42], [7.07, 1.98, 10.49], [0.0, 0.82, 10.89], [1.77, 4.31, 12.78], [0.0, 0.54, 13.25], [1.77, 3.17, 13.25], [1.77, 2.04, 13.73], [3.53, 0.22, 15.6], [1.77, 1.72, 16.07], [0.0, 4.36, 16.07], [0.0, 3.22, 16.55], [1.77, 1.4, 18.42], [0.0, 2.91, 18.89], [1.77, 0.27, 18.89], [1.77, 4.41, 19.37], [3.53, 2.59, 21.24], [1.76, 4.1, 21.7], [0.0, 1.46, 21.65], [0.0, 0.31, 22.08], [1.83, 3.85, 24.08], [0.01, 0.09, 24.36], [1.73, 2.69, 24.49], [1.64, 1.57, 24.97], [1.77, 7.15, 7.33], [0.0, 8.54, 7.73], [1.77, 5.98, 7.64], [1.77, 10.06, 7.98], [3.53, 8.4, 10.08], [1.77, 9.89, 10.42], [7.07, 7.25, 10.49], [0.0, 6.09, 10.89], [1.77, 9.58, 12.78], [0.0, 5.81, 13.25], [1.77, 8.45, 13.25], [1.77, 7.31, 13.73], [3.53, 5.49, 15.6], [1.77, 6.99, 16.07], [0.0, 9.63, 16.07], [0.0, 8.5, 16.55], [1.77, 6.68, 18.42], [0.0, 8.18, 18.89], [1.77, 5.54, 18.89], [1.77, 9.68, 19.37], [3.54, 7.91, 21.24], [1.77, 9.35, 21.73], [7.06, 6.71, 21.71], [7.07, 5.57, 22.15], [1.73, 9.11, 24.13], [7.06, 5.32, 24.57], [1.75, 7.92, 24.5], [1.77, 6.75, 24.83], [5.3, 1.88, 7.33], [3.54, 3.27, 7.73], [5.3, 0.7, 7.64], [5.3, 4.78, 7.98], [7.06, 3.13, 10.08], [5.3, 4.62, 10.42], [3.53, 1.98, 10.49], [3.53, 0.82, 10.89], [5.3, 4.31, 12.78], [3.53, 0.54, 13.25], [5.3, 3.17, 13.25], [5.3, 2.04, 13.73], [7.07, 0.22, 15.6], [5.3, 1.72, 16.07], [3.53, 4.36, 16.07], [3.53, 3.22, 16.55], [5.3, 1.4, 18.42], [3.53, 2.91, 18.89], [5.3, 0.27, 18.89], [5.3, 4.41, 19.37], [0.0, 2.61, 21.23], [5.3, 4.09, 21.71], [3.52, 1.46, 21.72], [3.52, 0.33, 22.21], [5.23, 3.83, 24.06], [3.5, 0.07, 24.53], [5.29, 2.69, 24.53], [5.34, 1.56, 25.0], [5.3, 7.15, 7.33], [3.54, 8.54, 7.73], [5.3, 5.98, 7.64], [5.3, 10.06, 7.98], [7.06, 8.4, 10.08], [5.3, 9.89, 10.42], [3.53, 7.25, 10.49], [3.53, 6.09, 10.89], [5.3, 9.58, 12.78], [3.53, 5.81, 13.25], [5.3, 8.45, 13.25], [5.3, 7.31, 13.73], [7.07, 5.49, 15.6], [5.3, 6.99, 16.07], [3.53, 9.63, 16.07], [3.53, 8.5, 16.55], [5.3, 6.68, 18.42], [3.53, 8.18, 18.89], [5.3, 5.54, 18.89], [5.3, 9.68, 19.37], [7.05, 7.86, 21.27], [5.29, 9.37, 21.73], [3.54, 6.74, 21.64], [3.53, 5.59, 22.04], [5.33, 9.18, 24.17], [3.55, 5.44, 24.36], [5.33, 7.97, 24.47], [5.31, 6.79, 24.73], [1.87, 8.75, 48.64], [5.41, 5.62, 48.64], [3.0, 6.33, 47.6], [6.53, 8.04, 47.6], [3.1, 0.84, 47.86], [6.65, 2.98, 47.86], [2.5, 9.8, 47.32], [6.04, 4.56, 47.32], [4.11, 8.92, 47.06], [0.57, 5.45, 47.06], [0.67, 10.45, 46.83], [4.2, 3.91, 46.83], [1.66, 2.62, 46.06], [5.19, 1.19, 46.06], [1.7, 8.26, 45.96], [5.23, 6.1, 45.95], [6.25, 3.85, 45.33], [2.71, 10.52, 45.33], [2.8, 5.38, 45.06], [6.33, 8.98, 45.06], [4.41, 4.57, 44.83], [0.88, 9.79, 44.84], [3.93, 2.89, 44.3], [0.4, 0.93, 44.29], [3.92, 8.12, 44.26], [0.39, 6.24, 44.26], [5.04, 5.32, 43.33], [1.51, 9.04, 43.33], [1.32, 3.73, 43.11], [4.85, 0.09, 43.1], [2.44, 1.0, 42.21], [5.97, 2.81, 42.21], [2.45, 6.18, 42.22], [5.99, 8.18, 42.23], [1.97, 4.53, 41.63], [5.5, 9.82, 41.63], [3.55, 3.7, 41.36], [0.02, 0.12, 41.36], [0.1, 5.27, 41.21], [3.63, 9.09, 41.22], [1.11, 7.97, 40.45], [4.64, 6.39, 40.45], [1.11, 3.04, 40.45], [4.64, 0.77, 40.44], [5.66, 9.09, 39.68], [2.12, 5.27, 39.68], [2.2, 0.11, 39.53], [5.73, 3.7, 39.53], [3.79, 9.82, 39.26], [0.25, 4.54, 39.26], [3.3, 8.17, 38.67], [6.84, 6.18, 38.67], [3.32, 2.81, 38.68], [6.85, 1.0, 38.68], [4.43, 0.08, 37.79], [0.9, 3.73, 37.79], [0.77, 9.0, 37.62], [4.3, 5.36, 37.62], [1.89, 6.27, 36.73], [5.42, 8.08, 36.73], [1.9, 0.91, 36.74], [5.44, 2.9, 36.74], [1.42, 9.81, 36.14], [4.95, 4.55, 36.14], [3.01, 8.97, 35.87], [6.53, 5.39, 35.88], [6.62, 10.54, 35.73], [3.08, 3.82, 35.73], [0.56, 2.7, 34.96], [4.09, 1.11, 34.96], [0.56, 8.31, 34.96], [4.09, 6.04, 34.96], [5.11, 3.81, 34.19], [1.57, 10.54, 34.19], [1.66, 5.38, 34.04], [5.19, 8.97, 34.04], [3.24, 4.55, 33.78], [6.77, 9.81, 33.78], [2.76, 2.9, 33.18], [6.29, 0.91, 33.18], [2.77, 8.08, 33.2], [6.3, 6.27, 33.2], [3.87, 5.37, 32.3], [0.34, 8.97, 32.31], [0.19, 3.66, 32.01], [3.71, 0.11, 32.11], [1.32, 1.03, 31.19], [4.82, 2.86, 31.14], [1.28, 6.17, 31.21], [4.81, 8.2, 31.19], [0.81, 4.54, 30.56], [4.36, 9.88, 30.62], [2.42, 3.72, 30.29], [5.97, 0.14, 30.39], [6.01, 5.22, 30.15], [2.48, 9.15, 30.16], [7.07, 7.94, 29.46], [3.53, 6.47, 29.43], [7.07, 3.06, 29.29], [3.54, 0.84, 29.46], [4.54, 9.15, 28.68], [1.01, 5.33, 28.66], [1.13, 0.19, 28.37], [4.68, 3.68, 28.2], [2.7, 9.79, 28.18], [6.25, 4.65, 28.09], [2.09, 8.22, 27.65], [5.61, 6.27, 27.73], [2.21, 2.78, 27.66], [5.75, 1.06, 27.76], [3.4, 0.16, 26.79], [6.98, 3.99, 26.58]], "largest_force_eV_per_A": 0.038}, "notes_on_the_results": {"warnings": ["Ba₃W₂O₉'s bare levels, and so the dipole, are those of its partly filled plane, and may be far from a real surface's. So may the line-up, where the crystals hardly bond."]}, "run_times": ["structure search with the learned potential PET-MAD and D3 (224 atoms): 1,002 s on 16 vCPUs (AMD EPYC).", "r²SCAN+rVV10 potentials and edges of a bulk crystal in our DFT code, 2 runs (4 to 28 atoms): 4 to 11 s each on 16 vCPUs (AMD EPYC, Intel Xeon).", "HSE06 band edges of a bulk crystal in our DFT code (4 atoms): 6 s on 16 vCPUs (AMD EPYC).", "HSE06 band edges of a bulk crystal in our DFT code (28 atoms): 9 s on 60 vCPUs (AMD EPYC).", "r²SCAN+rVV10 relaxation of a slab in our DFT code, 3 runs (112 to 224 atoms): 90 to 646 s each on 16 vCPUs (Intel Xeon).", "r²SCAN+rVV10 single point of a slab in our DFT code, 3 runs (112 to 224 atoms): 46 to 338 s each on 16 vCPUs (AMD EPYC, Intel Xeon)."]}